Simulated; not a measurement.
{"property": "migration barrier, by several methods", "host": "GaP", "host_structure": "zinc-blende", "defect": "interstitial B", "charge": 1, "unpaired_electrons": 0, "definition": "The highest point of the lowest path that was found on which the guest can travel without end in at least one direction, counted from the defect's lowest form (a form is a relaxed local minimum), at a fixed charge and spin. As for diffusion in equilibrium, the path needn't pass through that form, though a guest that starts there has to get out of it first. The guest may take a host atom's site while that atom stays beside it (within 3.3 Å for the lowest form, unless the path has a lower one, and about 4.7 Å on the way, or 0.3 Å more in the larger cell). It leaves out the energy to form the defect, and any trapping at others. That path is r²SCAN's, for travel in all three dimensions. A rough first look in r²SCAN tried the charges +3, +1 and −1. This one was taken as the lowest of those over part of the gap. It needn't be the stable one at a given Fermi level.", "in_every_method": "The structures are r²SCAN's, in fixed supercells on the host's r²SCAN lattice, and the other methods' values are at those. A method shares the doubts of those that it builds on. There is no zero-point, thermal or spin–orbit term, and the two functionals have no added dispersion term. The values are for supercells with no spin polarisation, and a state with opposite moments on two parts of the defect can be lower. A charged cell has a uniform background, and no correction, which would nearly cancel in a barrier.", "check_against_measurements": "The measured barriers were of guests and vacancies, mostly in silicon, all under 2.1 eV, and none of a halogen. RPA+ and CCSD(T) came no nearer than r²SCAN. The search can miss a lower form or path, which no later method would mend, and a measured barrier can include trapping or be along a harder direction.", "methods": [{"method": "r²SCAN", "program": "dft", "how": "Plane-wave PAW DFT, on the host's r²SCAN lattice, with the supercell fixed and all atoms free. Forms were relaxed from many starts and joined by climbing-image elastic bands, in r²SCAN at 420 eV, in 64 sites with 2×2×2 k-points. The search then went on from its low forms and hops in 216 sites with one mean-value k-point. In all it took 91 relaxations and 63 bands in r²SCAN. r²SCAN's barrier is from single points on the deciding structures, at 520 eV with 2×2×2 k-points. Those runs were made earlier, and aren't among the times below.", "known_error": "It missed 20 measured barriers in covalent semiconductors by 0.11 eV on average (at worst 0.75 too low).", "barrier_eV": 0.86}, {"method": "HSE06", "program": "dft", "how": "r²SCAN's value, plus the change from r²SCAN to HSE06 in self-consistent single points, in 64 sites at 520 eV with 2×2×2 k-points.", "known_error": "It missed 20 measured barriers in covalent semiconductors by 0.14 eV on average (at worst 0.76 too low).", "barrier_eV": 0.91}, {"method": "RPA+ on r²SCAN's orbitals", "program": "dft", "how": "r²SCAN's value, plus the change from r²SCAN to exact exchange with random-phase correlation and a local short-range correction, evaluated once on r²SCAN's orbitals. That is for the whole cell of 64 sites at 500 eV, without the cores' correlation, at the one k-point (½, ½, 0).", "known_error": "It missed 19 measured barriers in covalent semiconductors by 0.11 eV on average (at worst 0.78 too low). Another k-point moved its change by up to 0.24 eV in a test with a small gap, and by 0.03 or less in four others.", "barrier_eV": 0.82, "each_run_with_its_scf": ["17.6 minutes on 32 vCPUs, with 18 GiB", "15.1 minutes on 32 vCPUs, with 18 GiB"]}, {"method": "RPA+ on HSE06's orbitals", "program": "dft", "how": "HSE06's value, plus the change from HSE06 to exact exchange with random-phase correlation and a local short-range correction, evaluated once on HSE06's orbitals. That is for the whole cell of 64 sites at 500 eV, without the cores' correlation, at the one k-point (½, ½, 0).", "known_error": "It missed 20 measured barriers in covalent semiconductors by 0.11 eV on average (at worst 0.77 too low). Other k-points moved its change by up to 0.05 eV in five hops in Si and Ge.", "barrier_eV": 0.83, "each_run_with_its_scf": ["20.1 minutes on 32 vCPUs, with 23 GiB", "33.8 minutes on 32 vCPUs, with 23 GiB"]}, {"method": "CCSD(T) embedded in RPA+", "program": "dft", "how": "The value in RPA+ on HSE06's orbitals, plus the change when coupled cluster with singles, doubles and perturbative triples replaces it for 60 electrons on and around 1 B, 1 Ga and 6 P, in the same cell and at the same k-point. It keeps about 8 to 11 virtual natural orbitals for each occupied one, with an MP2 correction for more. The rest of the crystal stays in RPA+.", "known_error": "It missed 20 measured barriers in covalent semiconductors by 0.11 eV on average (at worst 0.73 too low). A larger region or more virtual orbitals moved it by up to 0.03 eV in five simple closed-shell hops.", "barrier_eV": 0.77, "each_run_with_its_scf_and_rpa": ["52.5 minutes on 32 vCPUs, with 40 GiB", "53.4 minutes on 32 vCPUs, with 40 GiB"]}], "warnings_in_those_runs": {"correlation_precision": "With these settings, the correlated method runs partly below double precision."}, "structures": {"about": "r²SCAN's places in the smaller cell, in Å, of the atoms near the change, at the minimum and then at the saddle, where like atoms are paired by nearness. The saddle needn't lie beside the minimum, so the arrows needn't show a single hop, and an atom's periodic image may be nearer to the guest than the place that is shown. A star marks CCSD(T)'s region.", "unit_cell_ang": [[5.451, 0.0, 0.0], [0.0, 5.451, 0.0], [0.0, 0.0, 5.451]], "supercell_ang": [[0.0, 0.0, 10.902], [10.902, 0.0, 0.0], [0.0, 10.902, 0.0]], "atoms": ["B* 0.00 0.00 0.00 → 0.00 0.00 0.93", "Ga* 0.00 0.00 -1.95 → 0.00 0.00 -1.37", "P* -1.27 1.27 0.53 → -1.30 1.30 0.41", "P* 1.27 -1.27 0.53 → 1.30 -1.30 0.42", "P* 1.49 1.49 -2.72 → 1.41 1.41 -2.50", "P* -1.49 -1.49 -2.73 → -1.41 -1.41 -2.51", "P* -1.40 -1.39 3.10 → -1.37 -1.37 3.02", "P* 1.39 1.40 3.10 → 1.37 1.37 3.02", "Ga -0.06 -2.78 1.77 → -0.04 -2.81 1.73", "Ga 2.78 0.06 1.77 → 2.81 0.04 1.73", "Ga -2.78 -0.06 1.77 → -2.81 -0.04 1.73", "Ga 0.06 2.78 1.77 → 0.04 2.81 1.73"]}, "run_times": ["r²SCAN single point, in the DFT code, 2 runs (65 atoms): 17 s each on 16 vCPUs (AMD EPYC).", "HSE06 single point, in the DFT code, 2 runs (65 atoms): 119 to 121 s each on 16 vCPUs (AMD EPYC).", "RPA+ single point on r²SCAN's orbitals, in the DFT code, 2 runs (65 atoms): 905 to 1,060 s each on 32 vCPUs (AMD EPYC).", "RPA+ single point on HSE06's orbitals, in the DFT code, 2 runs (65 atoms): 1,210 to 2,026 s each on 32 vCPUs (AMD EPYC).", "CCSD(T) within RPA+ single point on HSE06's orbitals, in the DFT code, 2 runs (65 atoms): 3,151 to 3,206 s each on 32 vCPUs (AMD EPYC)."]}